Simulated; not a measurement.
{"property": "how strain changes a point defect's energies", "host": "silicon", "formula": "Si", "defect": "an interstitial Ge", "symbol": "Ge_i", "method": "Plane-wave PAW DFT, in a supercell of 256 sites with one k-point away from Γ, Gaussian smearing of 0.01 eV and no symmetry, at 0 K and without vibrations, dispersion or spin–orbit coupling. Each charge starts from its own lowest site, structure and spin, which a search of many sites, rebonded shapes and random moves had found in r²SCAN and HSE06, without strain. HSE06 relaxed the atoms to 0.005 eV/Å without strain, and to 0.01 at each strain of the series. DD-r²SCAN and r²SCAN each moved the atoms again, without strain. Each method has its own lattice and elastic constants, and its cutoff's middle is 390 eV in HSE06, 450 eV in DD-r²SCAN and 450 eV in r²SCAN. DD-r²SCAN is a dielectric-dependent global hybrid on r²SCAN, whose 8.5% of exact exchange is the inverse of r²SCAN's optical permittivity. G₀W₀ gives only the slope of the host's gap, on r²SCAN's orbitals and lattice and among 6×6×6 k-points, and warned that its gap or screening isn't converged. Each relaxed cell was searched for lower electronic states. A strained one starts from the unstrained structure and magnetic order, so another form may come lower under strain. Dipoles come from the stress less the perfect supercell's, averaged over the defect's own symmetry. Charged formation energies have Kumagai and Oba's correction, with r²SCAN's static permittivity and its slope in the strain. Their dipoles take the band edge's own slope, in place of the program's estimated offset.", "known_error": "Against measurements, and as a share of their mean size, HSE06 missed the volumes of 12 dopants in Si, Ge, GaAs and diamond by 20% on average, the pressure shifts of 16 levels in Si, Ge, GaAs and InP by 19%, and the traceless dipoles of 6 defects in Si and diamond by 26%, with every clear sign right. Most of those levels' shifts are largely the band's own. No other host was checked, and so no oxide or nitride.", "definitions": "Strain and stress are positive in tension. The conventional cell's a lies along x and its b in the plane of x and y, and tensors are listed as xx, yy, zz, yz, xz and xy. The elastic dipole is minus the formation energy's slope in the strain, with the atoms' chemical potentials fixed. The relaxation volume is that energy's slope in the pressure, where 1 Å³ is 6.24 meV/GPa. It's the crystal's change of volume at a fixed number of sites. An atom's listed neighbours are only its nearest, and may leave out bonds that are over about a tenth longer. A charged defect's values depend on where its electrons go, and have the Fermi level tied to the valence band's top unless they name the conduction band. Where a strain splits either edge, dipoles and slopes take its mean, while the series takes the highest valence state and the lowest conduction one. Under biaxial strain the crystal is a film on the named plane with a free face, and under uniaxial stress a bar along the named direction with free sides, both by linear elasticity. Slopes are for the printed orientation under each equivalent plane or direction. The series takes at each sign the one that lowers the energy most, as if the defect could turn. Each charge is oriented and turned by itself, so the difference of two charges' printed slopes needn't be a level's.", "notes": ["By the search it can also take the charge -1, at which it wasn't strained."], "host_crystal": {"space_group": "Fd-3m", "a_b_c_Å": {"HSE06": [5.439, 5.439, 5.439], "DD-r²SCAN": [5.438, 5.438, 5.438], "r²SCAN": [5.444, 5.444, 5.444]}, "volume_per_atom_Å3": {"HSE06": 20.11, "DD-r²SCAN": 20.1, "r²SCAN": 20.17}, "bulk_modulus_GPa": {"HSE06": 98, "DD-r²SCAN": 99, "r²SCAN": 97}, "elastic_constants_in_HSE06_GPa": {"C11": 169, "C12": 63, "C44": 81}, "band_gap_eV": {"HSE06": 1.14, "DD-r²SCAN": 1.13, "r²SCAN": 0.77}, "gap_under_pressure_meV_per_GPa": {"HSE06": -17.8, "DD-r²SCAN": -17.0, "r²SCAN": -17.7, "G₀W₀": -15.4}, "dipole_to_add_per_unit_charge_for_the_conduction_band_in_HSE06_eV": [-1.7, -1.7, -1.7, 0.0, 0.0, 0.0]}, "states": [{"charge": 2, "net_spin_μB": 0, "structure_in_HSE06": {"point_group_within_0.04_Å": "-43m", "in_words": "One Ge lies between the sites, with 4 Si at 2.50 Å and 6 Si at 2.79 Å.", "nearest_atoms_Å": ["Ge 0.00 0.00 0.00", "Si -1.45 -1.45 -1.45", "Si 1.45 -1.45 1.45", "Si 1.45 1.45 -1.45", "Si -1.45 1.45 1.45", "Si 0.00 0.00 2.79", "Si 0.00 -2.79 0.00", "Si 0.00 0.00 -2.79", "Si 2.79 0.00 0.00", "Si 0.00 2.79 0.00", "Si -2.79 0.00 0.00"]}, "Bader_charges_and_volumes_in_HSE06": "Ge +0.30 e and 15.6 Å³", "elastic_dipole_eV": {"HSE06": [10.1, 10.1, 10.1, 0.0, 0.0, 0.0], "DD-r²SCAN": [9.9, 9.9, 9.9, 0.0, 0.0, 0.0], "r²SCAN": [9.8, 9.8, 9.8, 0.0, 0.0, 0.0]}, "relaxation_volume_Å3": {"HSE06": 16.5, "DD-r²SCAN": 16.0, "r²SCAN": 16.2}, "relaxation_volume_with_the_Fermi_level_at_the_conduction_band_Å3": {"HSE06": 10.8, "DD-r²SCAN": 10.6, "r²SCAN": 10.5}, "slopes_of_the_formation_energy": {"meV_per_%_of_biaxial_strain": {"(0 0 1), (0 1 0), (1 0 0)": {"HSE06": -127, "DD-r²SCAN": -125, "r²SCAN": -124}}, "meV_per_%_of_strain_under_uniaxial_stress": {"[1 1 0], [1 -1 0], [1 0 -1], [0 1 1], [1 0 1], [0 1 -1]": {"HSE06": -59, "DD-r²SCAN": -59, "r²SCAN": -58}}}}, {"charge": 0, "net_spin_μB": 0, "structure_in_HSE06": {"point_group_within_0.04_Å": "m", "in_words": "One Ge lies between the sites, with 4 Si at 2.37 to 2.55 Å. One Si lies between the sites, with 1 Si at 2.32 Å, 1 Ge at 2.46 Å and 2 Si at 2.48 Å. A site of Si, which in the perfect crystal has 4 neighbours at a mean 2.35 Å, is empty, with 4 Si at 2.51 to 2.61 Å from its middle.", "nearest_atoms_Å": ["Si 0.86 -0.25 0.86", "Ge -0.88 -0.23 -0.88", "Si 1.47 1.91 1.47", "Si -1.50 1.98 -1.50", "Si 1.50 -0.99 -1.42", "Si -1.42 -0.99 1.50"]}, "Bader_charges_and_volumes_in_HSE06": "Ge -0.14 e and 19.6 Å³; Si -0.09 e and 18.7 Å³", "elastic_dipole_eV": {"HSE06": [10.3, 7.5, 10.3, -1.0, 5.6, -1.0], "DD-r²SCAN": [10.3, 7.5, 10.3, -1.0, 6.0, -1.0], "r²SCAN": [10.1, 7.2, 10.1, -1.0, 5.8, -1.0]}, "relaxation_volume_Å3": {"HSE06": 15.3, "DD-r²SCAN": 15.2, "r²SCAN": 15.1}, "slopes_of_the_formation_energy": {"meV_per_%_of_biaxial_strain": {"(0 0 1), (1 0 0)": {"HSE06": -102, "DD-r²SCAN": -103, "r²SCAN": -99}, "(0 1 0)": {"HSE06": -150, "DD-r²SCAN": -151, "r²SCAN": -148}}, "meV_per_%_of_strain_under_uniaxial_stress": {"[1 1 0], [0 1 1]": {"HSE06": -36, "DD-r²SCAN": -37, "r²SCAN": -36}, "[1 -1 0], [0 1 -1]": {"HSE06": -59, "DD-r²SCAN": -59, "r²SCAN": -57}, "[1 0 -1]": {"HSE06": -11, "DD-r²SCAN": -7, "r²SCAN": -7}, "[1 0 1]": {"HSE06": -130, "DD-r²SCAN": -134, "r²SCAN": -131}}}}], "levels": [{"transition": "(+2/0)", "above_the_valence_band_eV": {"HSE06": 0.6, "DD-r²SCAN": 0.59, "r²SCAN": 0.4}, "growth_of_its_distance_from_the_valence_band_meV_per_GPa": {"HSE06": -4, "DD-r²SCAN": -2, "r²SCAN": -3}, "growth_of_its_distance_from_the_conduction_band_meV_per_GPa": {"HSE06": -14, "DD-r²SCAN": -15, "r²SCAN": -14}}], "agreement_of_the_methods": "Each of the defect's volumes and slopes has 3 methods. Of the 12 that aren't close to zero, they agree on every sign, and their range is a median 3% of the largest size. They agree on the order of the charges' volumes.", "series_in_HSE06": {"hydrostatic_pressure": {"volume_change_%": [-1.5, 0.0, 1.5], "pressure_GPa": [1.52, 0.0, -1.42], "band_gap_eV": [1.109, 1.136, 1.162], "charge_+2": {"change_in_formation_energy_meV": [154, 0, -149], "the_same_at_the_conduction_band_meV": [100, 0, -97], "mean_distance_from_Ge_to_its_10_nearest_Si_Å": [2.663, 2.676, 2.688]}, "charge_0": {"change_in_formation_energy_meV": [142, 0, -140], "mean_distance_from_Ge_to_its_4_nearest_Si_Å": [2.476, 2.486, 2.496]}, "(+2/0)_above_the_valence_band_eV": [0.595, 0.601, 0.606]}, "biaxial_strain_on_(0 0 1)_unless_another_is_named": {"strain_%": [-2.0, -1.0, 0.0, 1.0, 2.0], "stress_GPa": [-3.92, -1.9, 0.0, 1.8, 3.49], "volume_change_per_unit_strain": 1.26, "band_gap_eV": [0.89, 1.015, 1.136, 0.965, 0.799], "rise_of_the_valence_top_beyond_its_mean_slope_meV": [97, 46, 0, 86, 169], "what_spin–orbit_coupling_would_add_to_that_rise_meV": [0, 0, 0, -14, -16], "charge_+2": {"change_in_formation_energy_meV": [443, 218, 0, 44, 81], "the_same_at_the_conduction_band_meV": [-49, -24, 0, -298, -593], "mean_distance_from_Ge_to_its_10_nearest_Si_Å": [2.655, 2.665, 2.676, 2.686, 2.697]}, "charge_0": {"plane": ["(0 0 1)", "(0 0 1)", null, "(0 1 0)", "(0 1 0)"], "change_in_formation_energy_meV": [187, 98, 0, -153, -311], "mean_distance_from_Ge_to_its_4_nearest_Si_Å": [2.47, 2.478, 2.486, 2.495, 2.505]}, "(+2/0)_above_the_valence_band_eV": [0.473, 0.541, 0.601, 0.503, 0.405]}, "uniaxial_stress_along_[1 1 0]_unless_another_is_named": {"strain_%": [-1.0, 0.0, 1.0], "stress_GPa": [-1.76, 0.0, 1.7], "volume_change_per_unit_strain": 0.59, "band_gap_eV": [1.027, 1.136, 1.048], "rise_of_the_valence_top_beyond_its_mean_slope_meV": [74, 0, 40], "what_spin–orbit_coupling_would_add_to_that_rise_meV": [-13, 0, -5], "charge_+2": {"change_in_formation_energy_meV": [206, 0, 18], "the_same_at_the_conduction_band_meV": [-12, 0, -158], "mean_distance_from_Ge_to_its_10_nearest_Si_Å": [2.671, 2.676, 2.681]}, "charge_0": {"direction": ["[1 0 -1]", null, "[1 0 1]"], "change_in_formation_energy_meV": [7, 0, -131], "mean_distance_from_Ge_to_its_4_nearest_Si_Å": [2.481, 2.486, 2.489]}, "(+2/0)_above_the_valence_band_eV": [0.502, 0.601, 0.527]}}, "run_times": ["HSE06 relaxation and search for lower states of the perfect supercell, in the DFT code (256 atoms): 30 s on one H200.", "HSE06 relaxation and search for lower states, in the DFT code, 2 runs (257 atoms): 34 to 50 s each on one H200.", "HSE06 relaxations and searches for lower states under strain of the perfect supercell, in the DFT code, 3 runs (256 atoms): 59 to 105 s each on one H100.", "HSE06 relaxations and searches for lower states under strain of the perfect supercell, in the DFT code, 3 runs (256 atoms): 56 to 62 s each on one H200.", "HSE06 relaxations and searches for lower states under strain, in the DFT code (257 atoms): 240 s on one H100.", "HSE06 relaxations and searches for lower states under strain, in the DFT code (257 atoms): 240 s on one H200.", "DD-r²SCAN relaxation and search for lower states of the perfect supercell, in the DFT code (256 atoms): 47 s on one H200.", "DD-r²SCAN relaxation and search for lower states, in the DFT code, 2 runs (257 atoms): 50 to 59 s each on one H200.", "r²SCAN relaxation and search for lower states of the perfect supercell, in the DFT code (256 atoms): 158 s on 16 vCPUs (AMD EPYC).", "r²SCAN relaxation and search for lower states, in the DFT code, 2 runs (257 atoms): 113 to 139 s each on 16 vCPUs (AMD EPYC)."]}